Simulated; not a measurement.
{"material": "a (111) superlattice of perovskite BaTiO₃ and BaSnO₃, with 3 and 1 planes of cations in turn, stress-free", "wanted": "its energy against competing phases", "series": ["a (111) superlattice of perovskite BaTiO₃ and another oxide, with 3 and 1 planes of cations in turn, stress-free: that oxide changes", "a (hkl) superlattice of perovskite BaTiO₃ and BaSnO₃, with 3 and 1 planes of cations in turn, stress-free: the layers' plane changes", "a (111) superlattice of perovskite BaTiO₃ and BaSnO₃, stress-free: the number of planes of each changes"], "method": "Plane-wave PAW DFT in VASP 6.6.1 (a patched build, r10), at 0 K and without spin, in a neutral periodic cell, Ba₈Ti₆Sn₂O₂₄. It has a cutoff of 600 eV, mostly the GW potentials, a correction for Pulay stress, and 8 k-points, moved a quarter of a step off Γ. The learned potential PET-MAD searched for distortions from 34 shaken starts, and PBEsol relaxed its lowest minimum. Each functional relaxed the atoms and the lattice itself, and went on downhill wherever a vibration at Γ was unstable, alone or with a strain, whose stiffness was taken from the learned potential. So only distortions with this cell's period were tried. Each other phase has its own search and relaxations, in a cell and on a k-mesh of its own. HSE06's energies are for the r²SCAN+rVV10 structures, as PBEsol's on a fine k-mesh plus the hybrid's change from it on a coarse one.", "definitions": "A formula unit is that of the undoped host, BaTiO₃, with its share of any added or missing atoms. Energies have no zero-point or thermal part, and no surfaces. A cell's framework is the bonds of the cations on Ti's sites, up to 1.3 times each one's mean length. The cell counts as its phase while it keeps most of the ideal framework's bonds, gains few others, and keeps roughly its shape, so it may be tilted, distorted, or rebuilt around a dopant. Coordinations are Hoppe's effective ones. Other compounds of these elements, which weren't tried, may lie lower.", "known_errors": ["These energies have no check against measurements for such oxides.", "No superlattice has a check against measurements.", "In four cases, finer k-meshes moved these energies by up to 1.5 meV per formula unit (6% of that difference), and HSE06's by up to 4 meV (1% of that one).", "The learned potential slightly favours polar forms. Of the first 135 cells that were searched again from another seed, two ended lower, by 1 and 4 meV per formula unit. "], "a_formula_unit_could_split_into": {"perovskite BaTiO₃": 0.75, "perovskite BaSnO₃": 0.25}, "its energy over the compounds into which it could split, in meV per formula unit": {"r²SCAN+rVV10": 8.4, "PBEsol": 2.0, "LDA": -8.6, "HSE06": 23.4, "methods_agree_on_the_sign": "no"}, "each_phase_in_r²SCAN+rVV10": {"perovskite": {"space_group": "C2", "a_b_c_A": [4.029, 4.029, 4.012], "volume_per_formula_unit_A3": 65.12, "mean_bond_A_and_coordination": {"Ba": [2.844, 12.0], "Ti": [1.976, 5.7], "Sn": [2.067, 6.0]}, "framework's_bonds": {"ideal": 48, "lost": 0, "new": 0}, "largest_shift_from_an_ideal_site_A": 0.12, "HSE06_gap_eV": 3.92}, "perovskite BaTiO₃": {"space_group": "R3m", "a_b_c_A": [4.005, 4.005, 4.007], "volume_per_formula_unit_A3": 64.27, "mean_bond_A_and_coordination": {"Ba": [2.829, 11.9], "Ti": [1.952, 5.1]}, "framework's_bonds": {"ideal": 24, "lost": 0, "new": 0}, "largest_shift_from_an_ideal_site_A": 0.19, "HSE06_gap_eV": 3.87}, "perovskite BaSnO₃": {"space_group": "Pm-3m", "a_b_c_A": [4.121, 4.121, 4.121], "volume_per_formula_unit_A3": 69.98, "mean_bond_A_and_coordination": {"Ba": [2.914, 12.0], "Sn": [2.06, 6.0]}, "framework's_bonds": {"ideal": 24, "lost": 0, "new": 0}, "largest_shift_from_an_ideal_site_A": 0.0, "HSE06_gap_eV": 2.63}}, "run_times": ["a search with the learned potential PET-MAD, 3 runs (20 to 40 atoms): 73 to 160 s each on 16 vCPUs (AMD EPYC, Intel Xeon).", "PBEsol permittivity and Born charges by perturbation theory in Quantum ESPRESSO (40 atoms): 3,169 s on 32 vCPUs (AMD EPYC).", "PBEsol forces on displaced atoms in Quantum ESPRESSO, 3 runs (40 atoms): 596 to 757 s each on 32 vCPUs (AMD EPYC, Intel Xeon)."]}